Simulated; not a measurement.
{"material": "Pnma LaBO₃(101) on I4/mmm Ca₄Sb₂O(001)", "family": "junctions of semiconductors and insulators", "design": {"substrate": "Ca4Sb2O", "film": "LaBO3", "fit": 1}, "method": "One abrupt interface between two stoichiometric slabs in vacuum, at 0 K, with the film strained to the substrate. Indices are on the axes of each space group's standard setting. Each crystal was relaxed beforehand in r²SCAN+rVV10 in VASP. The learned potential PET-MAD ranked its faces and endings, and with D3 chose the arrangement, and but for magnetic metals and some other magnets set the film's thinning and inner displacements and each slab's far face, which DFT holds as they are. r²SCAN+rVV10 in our DFT code (PAW, 480 eV, dipole correction) relaxed up to 6 Å on each side of the interface, and the same atoms of each slab alone, for up to three pairs of endings. The values are those of the pair with the highest work of separation less the cost of its two cuts, which is the potential's less what the bare slabs gain in DFT. Band edges are those of the unstrained bulk crystals in HSE06, plus any spin–orbit shift from r²SCAN in VASP, lined up by the atoms' potentials in each slab's middle, and followed to the interface along any field there.", "check_against_measurements": {"summary": "The valence offsets were compared with published measurements on 103 pairs, whatever face was measured, and the conduction offsets on 40, many of them derived from measured gaps. They were 0.91 and 0.93 eV off (root mean square). Half of the valence offsets were within 0.38 eV, but 19 missed by over 1 eV, and the worst by 3.9 eV. Sorted afterwards, those with a face that is said to be made neutral by a partly filled plane, or with a warning of a field, did no better than predicting no change, and those with a gap of over 6 eV were about 1.2 eV off. The work and the dipole are unchecked. About a fifth of the library was added after this comparison: most of its magnets, ordered alloys and semimetals, every crystal of over 24 atoms, and those with Pr, Nd or a noble gas.", "properties": {"valence offset": {"bar": "missed, with a mean error in a change of 0.92 eV, against a bar of 0.35 and 1.76 for predicting no change", "least_change_taken_as_resolved": "0.95 eV"}, "conduction offset": {"bar": "missed, with a mean error in a change of 0.70 eV, against a bar of 0.35 and 1.42 for predicting no change", "least_change_taken_as_resolved": "0.95 eV"}}}, "known_limit": "Our DFT code often warns that a k-mesh, which is shifted off Γ, lacks the crystal's symmetry. For 107 bulk crystals with that warning, the HSE06 gaps were within 0.1 eV of VASP's. Its effect on the slabs is untested.", "warnings": ["Nothing tests how far the two crystals would react in time, or whether this interface could be grown. Other faces, endings or oxygen contents can give very different values."], "caution": "Some of these results are doubtful; see the notes after them.", "substrate": {"formula": "Ca4Sb2O", "space_group": "I4/mmm", "lattice_lengths_A": [4.679, 4.679, 16.253], "face": "(001)", "cells_in_the_ending": 1, "outer_planes_before_relaxing": "Ca, Sb at 0.4 Å, Ca₂O at 2.7 Å", "on_the_relaxed_bare_face": "each element's outermost atom lies at a depth of 0.0 Å for Ca, 0.2 Å for Sb and 2.5 Å for O", "hse06_gap_eV": 1.36, "r2scan_rvv10_gap_without_spin_orbit_coupling_eV": 1.24, "spin_orbit_coupling_included": true, "bare_ionisation_energy_eV": 4.02, "bare_electron_affinity_eV": 2.66}, "film": {"formula": "LaBO3", "space_group": "Pnma", "lattice_lengths_A": [5.806, 5.108, 8.235], "face": "(101)", "cells_in_the_ending": 1, "outer_planes_before_relaxing": "O₂, LaB at 0.4 Å, LaO₂ at 0.9 Å, BO at 1.2 Å", "on_the_relaxed_bare_face": "each element's outermost atom lies at a depth of 0.0 Å for O, 0.3 Å for B and 0.4 Å for La", "note": "The lattice lengths are the unstrained crystal's, and the bare levels the strained film's.", "hse06_gap_eV": 6.73, "r2scan_rvv10_gap_without_spin_orbit_coupling_eV": 5.33, "spin_orbit_coupling_included": true, "bare_ionisation_energy_eV": 6.66, "bare_electron_affinity_eV": -0.07}, "fit": "2 cells of LaBO₃(101) on 5 of Ca₄Sb₂O(001), with [010] along [2-10], in 109.5 Å² and 265 atoms; the film is strained by +3.8% and +2.4% in the plane and −2.2% along its normal", "values": {"valence_offset_eV": -4.37, "conduction_offset_eV": 1.0, "work_of_separation_J_per_m2": 0.78, "shortest_distance_across_A": 2.28, "interface_dipole_eV": -1.73, "alignment": "straddling (type I), with the lower conduction edge in Ca₄Sb₂O and the higher valence edge in Ca₄Sb₂O"}, "standard_errors": {}, "definitions": {"valence_offset_eV": "The film's valence edge less the substrate's.", "conduction_offset_eV": "The film's conduction edge less the substrate's.", "work_of_separation_J_per_m2": "The energy to part the interface into two relaxed slabs, with the film still strained.", "shortest_distance_across_A": "The shortest distance between an atom of the substrate and one of the film.", "interface_dipole_eV": "How far joining raises the film's levels against the substrate's, from where a common vacuum level puts them."}, "search": ["the learned potential PET-MAD, with D3's dispersion, relaxed 32 placings, and has a work of separation of 0.88 J/m² for this one", "Ca₄Sb₂O ends, before relaxing and in one cell of its face, in Ca, Sb at 0.4 Å, Ca₂O at 2.7 Å", "LaBO₃ ends, before relaxing and in one cell of its face, in O₂, LaB at 0.4 Å, LaO₂ at 0.9 Å, BO at 1.2 Å"], "other_endings": [], "bonding": "shortest distance across 2.28 Å (O–Ca, the film's atom first); contacts within 1.17 times their covalent radii and 0.7 Å of both atoms' shortest: O–Ca 6.4 per nm² at 2.28–2.45 Å, B–Ca 0.9 per nm² at 2.97 Å, La–Sb 2.7 per nm² at 3.11–3.83 Å", "structure": {"cell_A": [[4.679, 9.358, 0.0], [-9.358, 4.679, 0.0], [0.0, 0.0, 56.0]], "symbols": "Ca Sb Ca Ca O Sb Ca Ca Sb Ca Ca O Sb Ca Ca Sb Ca Ca O Sb Ca Ca Sb Ca Ca O Sb Ca Ca Sb Ca Ca O Sb Ca Ca Sb Ca Ca O Sb Ca Ca Sb Ca Ca O Sb Ca Ca Sb Ca Ca O Sb Ca Ca Sb Ca Ca O Sb Ca Ca Sb Ca Ca O Sb Ca Ca Sb Ca Ca O Sb Ca Ca Sb Ca Ca O Sb Ca Ca Sb Ca Ca O Sb Ca Ca Sb Ca Ca O Sb Ca Ca Sb Ca Ca O Sb Ca O O La B O O La O B O O B O La O O B La O O O O La B O O La O B O O B O La O O B La O O O O La B O O La O B O O B O La O O B La O O O O La B O O La O B O O B O La O O B La O O O O La B O O La O B O O B O La O O B La O O O O La B O O La O B O O B O La O O B La O O O O La B O O La O B O O B O La O O B La O O O O La B O O La O B O O B O La O O B La O O", "substrate_atoms": 105, "positions_from_the_learned_potential_A": [[-4.68, 4.68, 7.45], [-2.34, 7.02, 7.68], [-2.34, 9.35, 9.97], [0.0, 7.02, 9.97], [-0.0, 9.36, 9.91], [-2.34, 7.02, 12.24], [-0.0, 9.36, 12.66], [-2.34, 7.02, 15.41], [-0.0, 9.36, 15.84], [-0.0, 7.02, 18.1], [-2.34, 9.36, 18.1], [-2.34, 7.02, 18.1], [-0.0, 9.36, 20.36], [-2.34, 7.02, 20.79], [-4.68, 4.68, 23.54], [-2.34, 7.02, 23.96], [-2.39, 4.7, 26.22], [-4.7, 7.05, 26.22], [-4.72, 4.71, 26.26], [-2.34, 7.14, 28.67], [0.28, 9.39, 28.77], [-4.68, 9.36, 7.45], [-2.34, 11.7, 7.68], [-7.02, 4.68, 9.97], [0.0, 11.7, 9.97], [-4.68, 4.68, 9.91], [-2.34, 11.7, 12.24], [-4.68, 4.68, 12.66], [-2.34, 11.7, 15.41], [-4.68, 4.68, 15.84], [-0.0, 11.7, 18.1], [-7.02, 4.68, 18.1], [-2.34, 11.7, 18.1], [-4.68, 4.68, 20.36], [-2.34, 11.7, 20.79], [-4.68, 9.36, 23.54], [-2.34, 11.7, 23.96], [-2.34, 9.33, 26.25], [-4.63, 11.67, 26.21], [-4.68, 9.34, 25.99], [-2.19, 11.47, 28.54], [-4.85, 4.76, 28.84], [-4.68, 14.04, 7.45], [-7.02, 7.02, 7.68], [-7.02, 9.35, 9.97], [-4.68, 7.02, 9.97], [-4.68, 9.36, 9.91], [-7.02, 7.02, 12.24], [-4.68, 9.36, 12.66], [-7.02, 7.02, 15.41], [-4.68, 9.36, 15.84], [-4.68, 7.02, 18.1], [2.34, 4.68, 18.1], [-7.02, 7.02, 18.1], [-4.68, 9.36, 20.36], [-7.02, 7.02, 20.79], [-9.36, 4.68, 23.54], [-7.02, 7.02, 23.96], [-7.08, 4.67, 26.22], [-0.03, 2.3, 26.26], [-4.67, 14.02, 25.89], [-7.14, 7.03, 28.51], [-4.76, 9.19, 29.2], [0.0, 4.68, 7.45], [2.34, 7.02, 7.68], [2.34, 9.35, 9.97], [-4.68, 11.7, 9.97], [-4.68, 14.04, 9.91], [2.34, 7.02, 12.24], [4.68, 9.36, 12.66], [2.34, 7.02, 15.41], [4.68, 9.36, 15.84], [-4.68, 11.7, 18.1], [2.34, 9.36, 18.1], [2.34, 7.02, 18.1], [4.68, 9.36, 20.36], [2.34, 7.02, 20.79], [0.0, 4.68, 23.54], [2.34, 7.02, 23.96], [-7.01, 9.33, 26.17], [0.0, 7.04, 26.17], [-0.04, 4.7, 26.24], [2.41, 6.94, 28.33], [-4.11, 13.26, 29.97], [0.0, 9.36, 7.45], [-2.34, 2.34, 7.68], [-2.34, 4.68, 9.97], [0.0, 2.34, 9.97], [-0.0, 4.68, 9.91], [-2.34, 2.34, 12.24], [-0.0, 4.68, 12.66], [-2.34, 2.34, 15.41], [-0.0, 4.68, 15.84], [-0.0, 2.34, 18.1], [-2.34, 4.68, 18.1], [-2.34, 2.34, 18.1], [-0.0, 4.68, 20.36], [-2.34, 2.34, 20.79], [0.0, 9.36, 23.54], [-2.34, 2.34, 23.96], [2.43, 9.36, 26.19], [-4.66, 2.34, 26.23], [0.07, 9.35, 26.23], [-2.32, 2.42, 28.55], [-0.2, 4.79, 28.7], [-6.2, 10.24, 48.54], [-5.08, 12.45, 48.55], [2.96, 9.95, 48.14], [3.26, 6.9, 48.25], [-3.14, 2.63, 47.8], [0.45, 9.91, 47.81], [-2.93, 12.92, 47.52], [2.17, 7.45, 47.55], [0.38, 11.27, 47.63], [-3.37, 10.22, 46.93], [-0.77, 11.87, 47.12], [-4.33, 10.7, 46.08], [3.1, 9.89, 45.89], [-1.22, 9.13, 46.23], [-5.39, 9.9, 45.69], [-4.33, 12.03, 45.68], [1.99, 10.45, 45.25], [2.32, 7.34, 45.15], [-2.64, 2.41, 44.87], [0.96, 9.63, 44.88], [-2.98, 8.65, 44.04], [-1.86, 10.77, 44.07], [-3.18, 13.03, 43.72], [-2.9, 9.97, 43.64], [-0.12, 1.1, 43.24], [3.4, 8.39, 43.25], [0.39, 11.27, 42.96], [-3.93, 10.54, 42.94], [3.45, 9.72, 42.88], [-0.25, 8.6, 42.23], [2.49, 10.26, 42.07], [-1.21, 9.13, 41.42], [-3.18, 13.0, 41.35], [1.85, 7.58, 41.34], [-2.32, 8.39, 41.05], [-1.16, 10.46, 41.05], [-4.21, 13.57, 40.65], [-3.88, 10.46, 40.55], [-8.81, 5.53, 40.24], [-5.28, 12.8, 40.25], [0.12, 7.09, 39.41], [1.28, 9.18, 39.41], [-0.12, 11.52, 39.1], [0.21, 8.41, 39.0], [-6.37, 4.23, 38.6], [-2.85, 11.51, 38.61], [3.5, 9.71, 38.32], [-0.83, 8.98, 38.3], [-2.8, 12.84, 38.24], [2.86, 7.04, 37.59], [-3.76, 13.39, 37.43], [1.9, 7.58, 36.78], [-0.07, 11.45, 36.71], [-4.4, 10.71, 36.7], [0.79, 6.83, 36.41], [1.94, 8.91, 36.41], [-1.1, 12.0, 35.99], [-0.81, 8.93, 35.95], [-5.74, 3.95, 35.58], [-2.15, 11.19, 35.58], [-6.05, 10.26, 34.56], [-4.91, 12.35, 34.82], [2.84, 10.09, 34.45], [3.37, 6.95, 34.36], [-3.39, 2.7, 34.14], [0.27, 9.92, 33.91], [-2.78, 12.69, 33.6], [2.31, 7.6, 33.77], [0.26, 11.28, 33.6], [-3.17, 10.02, 32.73], [-0.62, 11.84, 32.74], [-4.17, 10.51, 31.94], [3.49, 9.33, 31.16], [-1.15, 8.82, 32.08], [-5.13, 9.67, 31.41], [-4.38, 11.86, 31.83], [2.29, 10.02, 31.28], [2.45, 7.02, 31.46], [-2.25, 1.86, 31.95], [1.09, 9.35, 31.03], [-8.54, 5.56, 48.54], [-7.42, 7.77, 48.55], [0.62, 5.27, 48.14], [0.92, 2.22, 48.25], [-0.8, 7.31, 47.8], [-1.89, 5.23, 47.81], [-5.27, 8.24, 47.52], [-0.17, 2.77, 47.55], [-1.96, 6.59, 47.63], [-5.71, 5.54, 46.93], [-3.11, 7.19, 47.12], [-6.67, 6.02, 46.08], [0.76, 5.21, 45.89], [-3.56, 4.45, 46.23], [-7.73, 5.22, 45.69], [-6.67, 7.35, 45.68], [-0.35, 5.77, 45.25], [-0.02, 2.66, 45.15], [-0.3, 7.09, 44.87], [-1.38, 4.95, 44.88], [-5.32, 3.97, 44.04], [-4.2, 6.09, 44.07], [-5.52, 8.35, 43.72], [-5.24, 5.29, 43.64], [2.22, 5.78, 43.24], [1.06, 3.71, 43.25], [-1.95, 6.59, 42.96], [-6.27, 5.86, 42.94], [1.11, 5.04, 42.88], [-2.59, 3.92, 42.23], [0.15, 5.58, 42.07], [-3.55, 4.45, 41.42], [-5.51, 8.32, 41.35], [-0.49, 2.9, 41.34], [-4.66, 3.71, 41.05], [-3.5, 5.79, 41.05], [-6.55, 8.89, 40.65], [-6.22, 5.78, 40.55], [-6.47, 10.2, 40.24], [-7.62, 8.12, 40.25], [-2.22, 2.41, 39.41], [-1.06, 4.5, 39.41], [-2.46, 6.84, 39.1], [-2.13, 3.73, 39.0], [-4.03, 8.91, 38.6], [-5.19, 6.83, 38.61], [1.16, 5.03, 38.32], [-3.17, 4.3, 38.3], [-5.14, 8.16, 38.24], [0.52, 2.36, 37.59], [-6.1, 8.71, 37.43], [-0.44, 2.9, 36.78], [-2.41, 6.77, 36.71], [-6.74, 6.03, 36.7], [-1.55, 2.15, 36.41], [-0.39, 4.23, 36.41], [-3.45, 7.32, 35.98], [-3.16, 4.27, 35.96], [-3.42, 8.64, 35.6], [-4.47, 6.5, 35.51], [-8.17, 5.49, 34.66], [-7.33, 7.72, 34.84], [0.68, 5.25, 34.55], [-8.27, 6.82, 34.38], [-1.0, 7.36, 34.06], [-1.92, 5.16, 33.89], [-5.06, 8.16, 33.56], [-0.05, 2.6, 33.73], [-2.0, 6.51, 33.6], [-5.11, 5.07, 31.12], [-2.97, 7.01, 32.78], [-6.3, 5.61, 31.57], [1.21, 4.79, 32.13], [-3.14, 4.06, 31.99], [-7.5, 4.87, 31.56], [-6.44, 6.85, 32.15], [0.07, 5.35, 31.57], [0.41, 2.35, 31.43], [-0.01, 6.71, 31.54], [-0.85, 4.48, 31.01]], "relaxed_positions_A": [[-4.68, 4.68, 7.45], [-2.34, 7.02, 7.68], [-2.34, 9.35, 9.97], [0.0, 7.02, 9.97], [-0.0, 9.36, 9.91], [-2.34, 7.02, 12.24], [0.0, 9.36, 12.66], [-2.34, 7.02, 15.41], [0.0, 9.36, 15.84], [0.0, 7.02, 18.1], [-2.34, 9.36, 18.1], [-2.34, 7.02, 18.1], [0.0, 9.36, 20.36], [-2.34, 7.02, 20.79], [-4.68, 4.68, 23.54], [-2.34, 7.02, 23.96], [-2.39, 4.7, 26.2], [-4.71, 7.05, 26.21], [-4.73, 4.71, 26.3], [-2.37, 7.11, 28.59], [0.26, 9.37, 28.75], [-4.68, 9.36, 7.45], [-2.34, 11.7, 7.68], [-7.02, 4.68, 9.97], [0.0, 11.7, 9.97], [-4.68, 4.68, 9.91], [-2.34, 11.7, 12.24], [-4.68, 4.68, 12.66], [-2.34, 11.7, 15.41], [-4.68, 4.68, 15.84], [0.0, 11.7, 18.1], [-7.02, 4.68, 18.1], [-2.34, 11.7, 18.1], [-4.68, 4.68, 20.36], [-2.34, 11.7, 20.79], [-4.68, 9.36, 23.54], [-2.34, 11.7, 23.96], [-2.35, 9.33, 26.23], [-4.64, 11.67, 26.21], [-4.69, 9.34, 26.04], [-2.19, 11.44, 28.55], [-4.83, 4.75, 28.82], [-4.68, 14.04, 7.45], [-7.02, 7.02, 7.68], [-7.02, 9.35, 9.97], [-4.68, 7.02, 9.97], [-4.68, 9.36, 9.91], [-7.02, 7.02, 12.24], [-4.68, 9.36, 12.66], [-7.02, 7.02, 15.41], [-4.68, 9.36, 15.84], [-4.68, 7.02, 18.1], [2.34, 4.68, 18.1], [-7.02, 7.02, 18.1], [-4.68, 9.36, 20.36], [-7.02, 7.02, 20.79], [-9.36, 4.68, 23.54], [-7.02, 7.02, 23.96], [-7.09, 4.67, 26.22], [-0.04, 2.3, 26.27], [-4.67, 14.02, 25.9], [-7.15, 7.04, 28.54], [-4.75, 9.19, 29.16], [0.0, 4.68, 7.45], [2.34, 7.02, 7.68], [2.34, 9.35, 9.97], [-4.68, 11.7, 9.97], [-4.68, 14.04, 9.91], [2.34, 7.02, 12.24], [4.68, 9.36, 12.66], [2.34, 7.02, 15.41], [4.68, 9.36, 15.84], [-4.68, 11.7, 18.1], [2.34, 9.36, 18.1], [2.34, 7.02, 18.1], [4.68, 9.36, 20.36], [2.34, 7.02, 20.79], [0.0, 4.68, 23.54], [2.34, 7.02, 23.96], [-7.02, 9.33, 26.17], [0.0, 7.04, 26.15], [-0.04, 4.7, 26.26], [2.41, 6.93, 28.34], [-4.08, 13.28, 29.93], [0.0, 9.36, 7.45], [-2.34, 2.34, 7.68], [-2.34, 4.68, 9.97], [0.0, 2.34, 9.97], [-0.0, 4.68, 9.91], [-2.34, 2.34, 12.24], [0.0, 4.68, 12.66], [-2.34, 2.34, 15.41], [0.0, 4.68, 15.84], [0.0, 2.34, 18.1], [-2.34, 4.68, 18.1], [-2.34, 2.34, 18.1], [0.0, 4.68, 20.36], [-2.34, 2.34, 20.79], [0.0, 9.36, 23.54], [-2.34, 2.34, 23.96], [2.43, 9.36, 26.19], [-4.68, 2.34, 26.22], [0.07, 9.35, 26.25], [-2.38, 2.47, 28.55], [-0.2, 4.8, 28.68], [-6.19, 10.26, 48.56], [-5.07, 12.47, 48.57], [2.97, 9.97, 48.15], [3.27, 6.92, 48.26], [-3.13, 2.65, 47.82], [0.46, 9.93, 47.83], [-2.92, 12.94, 47.54], [2.18, 7.47, 47.56], [0.39, 11.29, 47.65], [-3.36, 10.24, 46.95], [-0.76, 11.89, 47.14], [-4.32, 10.72, 46.09], [3.11, 9.91, 45.91], [-1.21, 9.15, 46.24], [-5.38, 9.92, 45.7], [-4.32, 12.05, 45.7], [2.0, 10.47, 45.27], [2.33, 7.36, 45.16], [-2.63, 2.43, 44.89], [0.97, 9.65, 44.89], [-2.97, 8.67, 44.06], [-1.85, 10.79, 44.09], [-3.17, 13.05, 43.73], [-2.89, 9.99, 43.66], [-0.11, 1.12, 43.26], [3.41, 8.41, 43.26], [0.4, 11.29, 42.97], [-3.92, 10.56, 42.96], [3.46, 9.74, 42.89], [-0.24, 8.62, 42.24], [2.5, 10.28, 42.08], [-1.2, 9.15, 41.43], [-3.17, 13.02, 41.37], [1.86, 7.6, 41.35], [-2.31, 8.41, 41.07], [-1.15, 10.48, 41.06], [-4.2, 13.59, 40.67], [-3.88, 10.48, 40.57], [-8.8, 5.55, 40.26], [-5.27, 12.82, 40.27], [0.13, 7.11, 39.42], [1.29, 9.2, 39.42], [-0.12, 11.54, 39.12], [0.22, 8.43, 39.02], [-6.36, 4.25, 38.61], [-2.84, 11.53, 38.62], [3.51, 9.73, 38.33], [-0.82, 9.0, 38.32], [-2.79, 12.86, 38.25], [2.87, 7.06, 37.6], [-3.75, 13.41, 37.44], [1.9, 7.6, 36.79], [-0.06, 11.47, 36.73], [-4.39, 10.73, 36.71], [0.8, 6.85, 36.43], [1.95, 8.93, 36.42], [-1.1, 12.02, 36.01], [-0.79, 8.94, 35.95], [-5.73, 3.98, 35.61], [-2.14, 11.2, 35.61], [-6.04, 10.27, 34.59], [-4.91, 12.36, 34.82], [2.9, 10.1, 34.43], [3.37, 6.96, 34.38], [-3.38, 2.74, 34.15], [0.32, 9.94, 33.95], [-2.78, 12.67, 33.56], [2.31, 7.6, 33.78], [0.3, 11.29, 33.63], [-3.15, 10.06, 32.77], [-0.62, 11.81, 32.78], [-4.15, 10.53, 31.94], [3.53, 9.36, 31.19], [-1.08, 8.88, 32.12], [-5.09, 9.67, 31.41], [-4.36, 11.88, 31.82], [2.32, 10.03, 31.3], [2.47, 7.06, 31.45], [-2.26, 1.85, 32.0], [1.14, 9.33, 31.04], [-8.53, 5.58, 48.56], [-7.41, 7.79, 48.57], [0.63, 5.29, 48.15], [0.93, 2.24, 48.26], [-0.79, 7.33, 47.82], [-1.88, 5.25, 47.83], [-5.26, 8.26, 47.54], [-0.16, 2.79, 47.56], [-1.95, 6.61, 47.65], [-5.7, 5.56, 46.95], [-3.1, 7.21, 47.14], [-6.66, 6.04, 46.09], [0.77, 5.23, 45.91], [-3.55, 4.47, 46.24], [-7.72, 5.24, 45.7], [-6.66, 7.37, 45.7], [-0.34, 5.79, 45.27], [-0.01, 2.68, 45.16], [-0.29, 7.11, 44.89], [-1.37, 4.97, 44.89], [-5.31, 3.99, 44.06], [-4.19, 6.11, 44.09], [-5.51, 8.37, 43.73], [-5.23, 5.31, 43.66], [2.23, 5.8, 43.26], [1.07, 3.73, 43.26], [-1.94, 6.61, 42.97], [-6.26, 5.88, 42.96], [1.12, 5.06, 42.89], [-2.58, 3.94, 42.24], [0.16, 5.6, 42.08], [-3.54, 4.48, 41.43], [-5.5, 8.34, 41.37], [-0.48, 2.92, 41.35], [-4.65, 3.73, 41.07], [-3.49, 5.81, 41.06], [-6.54, 8.91, 40.67], [-6.21, 5.8, 40.57], [-6.46, 10.23, 40.26], [-7.61, 8.14, 40.27], [-2.21, 2.44, 39.42], [-1.05, 4.52, 39.42], [-2.45, 6.86, 39.12], [-2.12, 3.75, 39.02], [-4.02, 8.93, 38.61], [-5.18, 6.85, 38.62], [1.17, 5.06, 38.33], [-3.16, 4.32, 38.32], [-5.13, 8.18, 38.25], [0.53, 2.38, 37.6], [-6.09, 8.73, 37.44], [-0.43, 2.92, 36.79], [-2.4, 6.79, 36.73], [-6.73, 6.05, 36.71], [-1.54, 2.17, 36.43], [-0.38, 4.25, 36.42], [-3.44, 7.34, 36.0], [-3.14, 4.29, 35.94], [-3.41, 8.67, 35.64], [-4.46, 6.52, 35.55], [-8.2, 5.49, 34.69], [-7.32, 7.72, 34.85], [0.69, 5.27, 34.53], [-8.27, 6.83, 34.39], [-1.0, 7.39, 34.09], [-1.88, 5.19, 33.89], [-5.04, 8.18, 33.52], [-0.03, 2.62, 33.73], [-1.99, 6.54, 33.61], [-5.09, 5.05, 31.14], [-2.98, 7.03, 32.81], [-6.27, 5.6, 31.59], [1.23, 4.83, 32.17], [-3.1, 4.07, 31.95], [-7.47, 4.87, 31.58], [-6.39, 6.83, 32.18], [0.09, 5.38, 31.58], [0.45, 2.36, 31.42], [-0.01, 6.74, 31.58], [-0.8, 4.5, 31.01]], "largest_force_eV_per_A": 0.041}, "notes_on_the_results": {"warnings": ["In the slab of LaBO₃, the elements' potentials have shifted from the bulk's by amounts that differ by 0.32 eV, and their mean places its edges.", "The joined cell has rearranged, moving an atom of Ca in Ca₄Sb₂O by 1.4 Å and an atom of O in LaBO₃ by 2.0 Å, and another search could end elsewhere.", "The crystals have begun to react or mix, and the values include that. These atoms have lost at least half of their shortest bonds to their own crystal, and are bonded to the other: 1 Ca of Ca₄Sb₂O (from O to O)."]}, "run_times": ["structure search with the learned potential PET-MAD and D3 (265 atoms): 939 s on 16 vCPUs (AMD EPYC).", "r²SCAN+rVV10 potentials and edges of a bulk crystal in our DFT code, 2 runs (7 to 20 atoms): 9 s each on 16 vCPUs (AMD EPYC).", "HSE06 band edges of a bulk crystal in our DFT code, 2 runs (7 to 20 atoms): 9 to 14 s each on 16 vCPUs (AMD EPYC).", "r²SCAN+rVV10 relaxation of a slab in our DFT code, 3 runs (105 to 265 atoms): 36 to 1,189 s each on 16 vCPUs (AMD EPYC, Intel Xeon).", "r²SCAN+rVV10 single point of a slab in our DFT code, 3 runs (105 to 265 atoms): 42 to 522 s each on 16 vCPUs (AMD EPYC, Intel Xeon)."]}